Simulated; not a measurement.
{"series": "added HX (0.8 per nm²), on a rearranged form of amorphous Ta₂O₅ with OH", "what_changes": "the halogen X", "about": "These values are gathered from the members' own records, and the series may have further members that aren't given here. A pair of members is compared in the methods that have both. The methods disagree on it if two put it in opposite orders, each by more than any stated margin, and it's otherwise too close to tell if one is within that margin. Signs are counted likewise. A percentage is null where the mean size is within the margin. Agreement between methods doesn't show that they're right.", "quantities": [{"quantity": "the mean energy of HX(g) → HX(surface, split or whole), in eV", "methods_and_checks": ["r²SCAN+rVV10, on the lowest structures that a search on learned potentials and DFT's relaxations found. A mean or a change counts from the starting surface. RPBE, rev-vdW-DF2 and HSE06 are single points on the r²SCAN+rVV10 structures and lattice, and of those only rev-vdW-DF2 has dispersion. The cell keeps the untreated lattice, so a modified layer can be strained. Energies have no zero-point, thermal or spin–orbit terms, and none is a barrier. These values haven't been checked against measurements. The starting surface is a rearranged form, which a search with nothing added found below the surface as it was first made."], "members": [{"member": "F", "note": "The added atoms lie on the surface, and break none of its back bonds. Still whole: 0 of the 1 HF. Formed, and still on the surface: 1 H₂O (1 bonded to an atom of the surface).", "r²SCAN+rVV10": -1.41, "RPBE": -0.88, "rev-vdW-DF2": -1.25, "HSE06": -1.15}, {"member": "Cl", "note": "The added atoms lie on the surface, and break none of its back bonds. Still whole: 0 of the 1 HCl. Formed, and still on the surface: 1 H₂O (1 bonded to an atom of the surface).", "r²SCAN+rVV10": -1.17, "RPBE": -0.6, "rev-vdW-DF2": -1.01, "HSE06": -0.92}], "agreement": {"margin": 0.03, "all methods": {"on_each_member's_sign": {"agree": 2, "disagree": 0}, "on_each_pair's_order": {"agree": 1, "disagree": 0}}, "RPBE against r²SCAN+rVV10": {"on_each_member's_sign": {"agree": 2, "disagree": 0}, "on_each_pair's_order": {"agree": 1, "disagree": 0}, "mean_difference": 0.55, "mean_absolute_difference_as_percent_of_the_mean_size": 42.6, "mean_absolute_difference_in_changes_between_members_as_percent_of_their_mean_size": 16.7}, "rev-vdW-DF2 against r²SCAN+rVV10": {"on_each_member's_sign": {"agree": 2, "disagree": 0}, "on_each_pair's_order": {"agree": 1, "disagree": 0}, "mean_difference": 0.16, "mean_absolute_difference_as_percent_of_the_mean_size": 12.4, "mean_absolute_difference_in_changes_between_members_as_percent_of_their_mean_size": 0.0}, "HSE06 against r²SCAN+rVV10": {"on_each_member's_sign": {"agree": 2, "disagree": 0}, "on_each_pair's_order": {"agree": 1, "disagree": 0}, "mean_difference": 0.255, "mean_absolute_difference_as_percent_of_the_mean_size": 19.8, "mean_absolute_difference_in_changes_between_members_as_percent_of_their_mean_size": 4.2}}}, {"quantity": "the rise of the vacuum level over the slab's inside, in eV", "methods_and_checks": ["r²SCAN+rVV10, on the lowest structures that a search on learned potentials and DFT's relaxations found. A mean or a change counts from the starting surface. RPBE, rev-vdW-DF2 and HSE06 are single points on the r²SCAN+rVV10 structures and lattice, and of those only rev-vdW-DF2 has dispersion. The cell keeps the untreated lattice, so a modified layer can be strained. Energies have no zero-point, thermal or spin–orbit terms, and none is a barrier. These values haven't been checked against measurements. The starting surface is a rearranged form, which a search with nothing added found below the surface as it was first made."], "members": [{"member": "F", "r²SCAN+rVV10": -0.02, "RPBE": -0.02, "rev-vdW-DF2": -0.02, "HSE06": -0.03}, {"member": "Cl", "r²SCAN+rVV10": 0.15, "RPBE": 0.17, "rev-vdW-DF2": 0.15, "HSE06": 0.14}], "agreement": {"margin": 0.03, "all methods": {"on_each_member's_sign": {"agree": 1, "disagree": 0, "too_close_to_tell": 1}, "on_each_pair's_order": {"agree": 1, "disagree": 0}}, "RPBE against r²SCAN+rVV10": {"on_each_member's_sign": {"agree": 1, "disagree": 0, "too_close_to_tell": 1}, "on_each_pair's_order": {"agree": 1, "disagree": 0}, "mean_difference": 0.01, "mean_absolute_difference_as_percent_of_the_mean_size": 11.8, "mean_absolute_difference_in_changes_between_members_as_percent_of_their_mean_size": 11.8}, "rev-vdW-DF2 against r²SCAN+rVV10": {"on_each_member's_sign": {"agree": 1, "disagree": 0, "too_close_to_tell": 1}, "on_each_pair's_order": {"agree": 1, "disagree": 0}, "mean_difference": 0.0, "mean_absolute_difference_as_percent_of_the_mean_size": 0.0, "mean_absolute_difference_in_changes_between_members_as_percent_of_their_mean_size": 0.0}, "HSE06 against r²SCAN+rVV10": {"on_each_member's_sign": {"agree": 1, "disagree": 0, "too_close_to_tell": 1}, "on_each_pair's_order": {"agree": 1, "disagree": 0}, "mean_difference": -0.01, "mean_absolute_difference_as_percent_of_the_mean_size": 11.8, "mean_absolute_difference_in_changes_between_members_as_percent_of_their_mean_size": 0.0}}}, {"quantity": "the energy to take off H₂O(g), in eV", "methods_and_checks": ["r²SCAN+rVV10. Each value is one local removal from the lowest structure that a search found, with ligands from within 5 Å. What stays behind was only relaxed, so a value is an upper bound, and can jump by several eV between members with the atom that was within reach and how well its hole heals. All the methods share those structures, so their agreement doesn't make such a jump a trend in etching. None has been checked against a measurement. RPBE, rev-vdW-DF2 and HSE06 are single points on the r²SCAN+rVV10 structures and lattice, and of those only rev-vdW-DF2 has dispersion. The cell keeps the untreated lattice, so a modified layer can be strained. Energies have no zero-point, thermal or spin–orbit terms, and none is a barrier."], "members": [{"member": "F", "note": "Bonds cut: 1 Ta–O. It had 2 of its 2 ligands already.", "r²SCAN+rVV10": 0.91, "RPBE": 0.32, "rev-vdW-DF2": 0.76, "HSE06": 0.65}, {"member": "Cl", "note": "Bonds cut: 1 Ta–O. It had 2 of its 2 ligands already.", "r²SCAN+rVV10": 0.92, "RPBE": 0.34, "rev-vdW-DF2": 0.78, "HSE06": 0.66}], "agreement": {"margin": 0.03, "all methods": {"on_each_member's_sign": {"agree": 2, "disagree": 0}, "on_each_pair's_order": {"agree": 0, "disagree": 0, "too_close_to_tell": 1}}, "RPBE against r²SCAN+rVV10": {"on_each_member's_sign": {"agree": 2, "disagree": 0}, "on_each_pair's_order": {"agree": 0, "disagree": 0, "too_close_to_tell": 1}, "mean_difference": -0.585, "mean_absolute_difference_as_percent_of_the_mean_size": 63.9, "mean_absolute_difference_in_changes_between_members_as_percent_of_their_mean_size": null}, "rev-vdW-DF2 against r²SCAN+rVV10": {"on_each_member's_sign": {"agree": 2, "disagree": 0}, "on_each_pair's_order": {"agree": 0, "disagree": 0, "too_close_to_tell": 1}, "mean_difference": -0.145, "mean_absolute_difference_as_percent_of_the_mean_size": 15.8, "mean_absolute_difference_in_changes_between_members_as_percent_of_their_mean_size": null}, "HSE06 against r²SCAN+rVV10": {"on_each_member's_sign": {"agree": 2, "disagree": 0}, "on_each_pair's_order": {"agree": 0, "disagree": 0, "too_close_to_tell": 1}, "mean_difference": -0.26, "mean_absolute_difference_as_percent_of_the_mean_size": 28.4, "mean_absolute_difference_in_changes_between_members_as_percent_of_their_mean_size": null}}}]}